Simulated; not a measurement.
{"series": "Local modes of C_Si–Mg_Si in α-quartz SiO₂, by charge", "what_changes": "the charge", "about": "These values are gathered from the members' own records, and the series may have further members that aren't given here. A pair of members is compared in the methods that have both. The methods disagree on it if two put it in opposite orders, each by more than any stated margin, and it's otherwise too close to tell if one is within that margin. Signs are counted likewise. A percentage is null where the mean size is within the margin. Agreement between methods doesn't show that they're right.", "quantities": [{"quantity": "the harmonic wavenumber of the highest local vibrational mode of the defect's light atoms and their neighbours, in cm⁻¹", "methods_and_checks": ["Plane-wave PAW DFT in VASP, by finite displacements, in cells of 64 to 224 sites. Each method relaxes the defect itself, on one fixed lattice. A mode counts as local only outside the host's phonon bands, so a defect with none may still vibrate faster than one whose mode lies in a gap between them. Another method's value is for the mode that is highest in r²SCAN, though it may not be that method's own highest. It's r²SCAN's value times their ratio, which may be from a smaller cell or fewer k-points. A small v is a vacancy. For modes of heavier atoms, r²SCAN passed a check against 45 measured lines in semiconductors, with none in an oxide. It found no mode for one. Its harmonic values of the rest were 2.0% off on average and 9% at worst, and its changes between defects in one host were 8% off, with the right sign in 269 of the 270 that were over 3%. HSE06 was about 2% off, and PBEsol and RPBE 3 to 4% too low."], "members": [{"member": "-2", "note": "In r²SCAN it lies 14% above the host's phonon bands. The light atom with the largest share is C (55%), which is nearest to O at 1.27 Å and O at 1.43 Å.", "r²SCAN": 1393.0, "HSE06": 1417.0, "PBEsol": 1381.0, "RPBE": 1375.0}, {"member": "-1", "note": "In r²SCAN it lies 41% above the host's phonon bands. The light atom with the largest share is C (65%), which is nearest to O at 1.22 Å and O at 1.32 Å.", "r²SCAN": 1732.0, "HSE06": 1785.0}], "agreement": {"margin": 10.0, "all methods": {"on_each_member's_sign": {"agree": 2, "disagree": 0}, "on_each_pair's_order": {"agree": 1, "disagree": 0}}, "HSE06 against r²SCAN": {"on_each_member's_sign": {"agree": 2, "disagree": 0}, "on_each_pair's_order": {"agree": 1, "disagree": 0}, "mean_difference": 38.5, "mean_absolute_difference_as_percent_of_the_mean_size": 2.5, "mean_absolute_difference_in_changes_between_members_as_percent_of_their_mean_size": 8.6}}}]}